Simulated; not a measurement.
{"formula": "Cs2MgPo2", "space_group": "Ibam", "property": "band gap", "method": {"name": "HSE06, without phonons or spin–orbit coupling, but for the values that name the coupling", "program": "dft", "known_error": "We have no test against measurement on compounds of Po or At, and in our tests on 56 of Tl, Pb or Bi, HSE06 without spin–orbit coupling missed the measured gap by 0.5 eV on average, and was usually too wide."}, "notes": ["The change that spin–orbit coupling makes to the gap is from HSE06 made self-consistent with it.", "In our tests on 16 gaps under 4 eV, HSE06 with the coupling was 0.2 eV narrower than measured on average, and it can be 1 eV narrower in an ionic crystal.", "Coordinates of k are in the reciprocal axes of the conventional cell.", "The remaining notes are on the crystal's structure and ground state.", "Nearly all the compounds of Po from which the hull is built are copies of like elements' compounds, so a missing competing phase is likelier than usual."], "values": {"band_gap_eV": 2.29, "gap_type": "indirect", "valence_top_at": "zone-boundary point k = (0, 1, 0)", "conduction_bottom_at": "Γ", "least_direct_gap_eV": 2.55, "least_direct_gap_at": "Γ", "band_gap_with_spin_orbit_eV": 1.83, "gap_type_with_spin_orbit": "direct, or nearly so", "least_direct_gap_with_spin_orbit_eV": 1.83}, "structure": {"cell": {"a": 8.124, "b": 15.602, "c": 7.422}, "sites": [["Cs", "8j", 0.1697, 0.3551, 0], ["Mg", "4a", 0, 0, 0.25], ["Po", "8j", 0.1889, 0.1039, 0]], "relaxed_in": "r²SCAN+rVV10", "starting_structure": "a guess, made by putting other elements into another crystal's structure, with its cell estimated from like compounds, by learned potentials and a fit to DFT's volumes"}, "ground_state": {"method": "r²SCAN+rVV10", "program": "dft", "energy_above_hull_meV_per_atom": 0, "band_gap_eV": 2.01, "band_gap_with_spin_orbit_eV": 1.65, "magnetic_order": "none"}, "run_times": {"this_property": ["HSE06 single point with band energies, 2 runs (10 atoms): 15 s (12 k-points, bands at 1 k-point) and 35 s (3×3×3 k-mesh, bands at 5 k-points) on 16 vCPUs (Intel Xeon).", "HSE06+SOC single point with band energies (10 atoms, 12 k-points, bands at 1 k-point): 4.7 min on 32 vCPUs (Intel Xeon).", "Together these used 2.7 vCPU-hours."]}}